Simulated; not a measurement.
{"formula": "Cs3Ge2Cl9", "space_group": "P3m1", "property": "band gap", "method": {"name": "HSE06, without phonons or spin–orbit coupling, but for the values that name the coupling", "program": "dft", "known_error": "In our tests on 31 oxides and halides of Zn, Cd, Ga, In, Ge, Sn or Sb, HSE06's gap was nearly always narrower than the measured one, by 0.55 eV on average."}, "values": {"band_gap_eV": 2.32, "gap_type": "indirect", "valence_top_at": "H", "conduction_bottom_at": "A", "least_direct_gap_eV": 2.5, "least_direct_gap_at": "K", "band_gap_with_spin_orbit_eV": 2.32}, "structure": {"cell": {"a": 7.257, "c": 9.015}, "sites": [["Cs", "1a", 0, 0, 0], ["Cs", "1b", "1/3", "2/3", 0.3307], ["Cs", "1c", "2/3", "1/3", 0.6604], ["Ge", "1a", 0, 0, 0.4647], ["Ge", "1b", "1/3", "2/3", 0.8434], ["Cl", "3d", 0.1829, 0.8171, 0.6903], ["Cl", "3d", 0.4847, 0.5153, 0.9867], ["Cl", "3d", 0.8406, 0.1594, 0.3308]], "relaxed_in": "r²SCAN+rVV10", "starting_structure": "a guess, made by putting other elements into another crystal's structure, and relaxing or resizing it with learned potentials"}, "ground_state": {"method": "r²SCAN+rVV10", "program": "dft", "energy_above_hull_meV_per_atom": 0, "band_gap_eV": 1.75, "magnetic_order": "none"}, "notes_on_the_results": {"notes": ["Spin–orbit coupling doesn't change the gap in r²SCAN on this structure, and so is taken not to change HSE06's."]}, "run_times": {"this_property": ["HSE06 single point with band energies (14 atoms, 36 k-points, bands at 3 k-points): 74 s on 16 vCPUs (Intel Xeon).", "r²SCAN single point, 2 runs (14 atoms): 10 s (100 k-points) and 11 s (36 k-points) on 4 vCPUs.", "r²SCAN single point with band energies, 2 runs (14 atoms, 36 k-points): 12 s (bands at 25 k-points) and 17 s (bands at 16 k-points) on 4 vCPUs.", "r²SCAN+SOC single point with band energies (14 atoms, 36 k-points, with a search for the band edges over many further k-points): 27 s on 16 vCPUs (AMD EPYC).", "Together these used 30 vCPU-minutes.", "Of these, the runs added for a study of the band edges with spin–orbit coupling (methods run: r²SCAN, r²SCAN+SOC) used 11 vCPU-minutes.", "A calculation may also rest on runs that weren't added for it."]}}